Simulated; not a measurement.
{"series": "Local modes of Cl_S–N_S(0) across hosts", "what_changes": "the host", "about": "These values are gathered from the members' own records, and the series may have further members that aren't given here. A pair of members is compared in the methods that have both. The methods disagree on it if two put it in opposite orders, each by more than any stated margin, and it's otherwise too close to tell if one is within that margin. Signs are counted likewise. A percentage is null where the mean size is within the margin. Agreement between methods doesn't show that they're right.", "quantities": [{"quantity": "the harmonic wavenumber of the highest local vibrational mode of the defect's light atoms and their neighbours, in cm⁻¹", "methods_and_checks": ["Plane-wave PAW DFT in VASP, by finite displacements, in cells of 64 to 224 sites. Each method relaxes the defect itself, on one fixed lattice. A mode counts as local only outside the host's phonon bands, so a defect with none may still vibrate faster than one whose mode lies in a gap between them. Another method's value is for the mode that is highest in r²SCAN, though it may not be that method's own highest. It's r²SCAN's value times their ratio, which may be from a smaller cell or fewer k-points. A small v is a vacancy. For modes of heavier atoms, r²SCAN passed a check against 45 measured lines in semiconductors, with none in an oxide. It found no mode for one. Its harmonic values of the rest were 2.0% off on average and 9% at worst, and its changes between defects in one host were 8% off, with the right sign in 269 of the 270 that were over 3%. HSE06 was about 2% off, and PBEsol and RPBE 3 to 4% too low."], "members": [{"member": "bulk 2H-MoS₂", "note": "In r²SCAN it lies 24% above the host's phonon bands. The light atom with the largest share is N (92%), which is nearest to Mo at 1.99 Å and Mo at 1.99 Å.", "r²SCAN": 590.0, "HSE06": 592.0, "PBEsol": 585.0, "RPBE": 574.0}, {"member": "bulk 2H-WS₂", "note": "In r²SCAN it lies 40% above the host's phonon bands. The light atom with the largest share is N (96%), which is nearest to W at 2.00 Å and W at 2.00 Å.", "r²SCAN": 628.0, "HSE06": 631.0, "PBEsol": 622.0, "RPBE": 611.0}], "agreement": {"margin": 10.0, "all methods": {"on_each_member's_sign": {"agree": 2, "disagree": 0}, "on_each_pair's_order": {"agree": 1, "disagree": 0}}, "HSE06 against r²SCAN": {"on_each_member's_sign": {"agree": 2, "disagree": 0}, "on_each_pair's_order": {"agree": 1, "disagree": 0}, "mean_difference": 2.5, "mean_absolute_difference_as_percent_of_the_mean_size": 0.4, "mean_absolute_difference_in_changes_between_members_as_percent_of_their_mean_size": 2.6}, "PBEsol against r²SCAN": {"on_each_member's_sign": {"agree": 2, "disagree": 0}, "on_each_pair's_order": {"agree": 1, "disagree": 0}, "mean_difference": -5.5, "mean_absolute_difference_as_percent_of_the_mean_size": 0.9, "mean_absolute_difference_in_changes_between_members_as_percent_of_their_mean_size": 2.6}, "RPBE against r²SCAN": {"on_each_member's_sign": {"agree": 2, "disagree": 0}, "on_each_pair's_order": {"agree": 1, "disagree": 0}, "mean_difference": -16.5, "mean_absolute_difference_as_percent_of_the_mean_size": 2.7, "mean_absolute_difference_in_changes_between_members_as_percent_of_their_mean_size": 2.6}}}]}